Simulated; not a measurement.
{"material": "I4/mcm Nb₅Si₃(100) on C2/m Y₂Si₂O₇(110)", "family": "metals on semiconductors and insulators", "design": {"substrate": "Y2Si2O7", "film": "Nb5Si3", "fit": 1}, "method": "One abrupt interface between two stoichiometric slabs in vacuum, at 0 K, with the film strained to the substrate. Indices are on the axes of each space group's standard setting. Each crystal was relaxed beforehand in r²SCAN+rVV10 in VASP. The learned potential PET-MAD ranked its faces and endings, and with D3 chose the arrangement, and but for magnetic metals and some other magnets set the film's thinning and inner displacements and each slab's far face, which DFT holds as they are. r²SCAN+rVV10 in our DFT code (PAW, 480 eV, dipole correction) relaxed up to 6 Å on each side of the interface, and the same atoms of each slab alone, for up to three pairs of endings. The values are those of the pair with the highest work of separation less the cost of its two cuts, which is the potential's less what the bare slabs gain in DFT. Band edges are those of the unstrained bulk crystals in HSE06, plus any spin–orbit shift from r²SCAN in VASP, lined up by the atoms' potentials in each slab's middle, and followed to the interface along any field there.", "check_against_measurements": {"summary": "The barriers were compared with published measurements on 249 pairs, whatever face was measured and with a pair's two barriers related by its measured gap, and were 0.45 eV off for electrons and 0.53 for holes (root mean square), with the largest misses on wide gaps. Their differences between two substrates under one metal beat predicting none, though for electrons only narrowly without the gaps of over 5 eV, but those between two metals on one substrate didn't: they were 0.44 eV off against 0.38, though 70% of those measured at 0.2 eV or more had the right sign. The works were compared with those of 62 pairs, mostly from liquid drops on ceramics or glass and then raised by 28% (the median by which the solid metals' calculated surface energies exceed their liquids' measured surface tensions), and were 0.76 J/m² too high on average, most of all on nitrides, SiC and diamond, and their differences were worse than predicting none (1.04 against 0.54 J/m²). The dipole is unchecked. Where two metals' barriers were calculated to differ by 0.65 eV or more, the measured difference was typically a third of that, so a ranking of metals is the calculation's, and may not hold in real contacts. The 25 electron barriers that were calculated at 0.6 eV or less, with 1.5 eV or more for holes, were 0.5 eV too low on average. About a fifth of the library was added after this comparison: most of its magnets, ordered alloys and semimetals, every crystal of over 24 atoms, and those with Pr, Nd or a noble gas. Eleven electron barriers with those metals, seven of them Cr's, were then 0.77 eV off, or 0.43 without Cr on BN, which was 2.2 eV too low. Three more were stopped unfinished.", "properties": {"electron barrier": {"bar": "missed, with an error in a change of substrate of 0.63 eV, against a bar of 0.40 and 1.31 for predicting no change", "least_change_taken_as_resolved": "0.65 eV"}, "hole barrier": {"bar": "missed, with an error in a change of substrate of 0.80 eV, against a bar of 0.40 and 1.71 for predicting no change", "least_change_taken_as_resolved": "0.8 eV"}}, "failed": {"a barrier's change between two metals on one substrate": "an error of 0.44 eV, against a bar of 0.40 and 0.38 for predicting no change", "work of separation": "an error in a change of 1.04 J/m², against a bar of 0.45 and 0.54 for predicting no change"}}, "known_limit": "Against measurements of liquid metals on crystals with a gap, this method's works of separation did worse than predicting no change. They are those of ideal, clean faces, and can be many times the measured ones, above all on diamond, SiC and nitrides.", "warnings": ["Nothing tests how far the two crystals would react in time, or whether this interface could be grown. Other faces, endings or oxygen contents can give very different values."], "substrate": {"formula": "Y2Si2O7", "space_group": "C2/m", "lattice_lengths_A": [6.876, 8.965, 4.718], "face": "(110)", "cells_in_the_ending": 1, "outer_planes_before_relaxing": "O₂, Y at 0.4 Å, Si at 0.9 Å, O at 1.6 Å", "on_the_relaxed_bare_face": "each element's outermost atom lies at a depth of 0.0 Å for O, 0.6 Å for Y and 0.9 Å for Si", "hse06_gap_eV": 6.62, "r2scan_rvv10_gap_without_spin_orbit_coupling_eV": 5.37, "spin_orbit_coupling_included": true, "bare_ionisation_energy_eV": 7.84, "bare_electron_affinity_eV": 1.22}, "film": {"formula": "Nb5Si3", "space_group": "I4/mcm", "lattice_lengths_A": [10.031, 10.031, 5.051], "face": "(100)", "cells_in_the_ending": 1, "outer_planes_before_relaxing": "Nb₂, Nb₂Si₂ at 0.8 Å, Nb₂ at 1.5 Å, Si₂ at 2.4 Å", "on_the_relaxed_bare_face": "each element's outermost atom lies at a depth of 0.0 Å for Nb and 0.4 Å for Si", "note": "The lattice lengths are the unstrained crystal's, and the bare levels the strained film's.", "bare_work_function_eV": 4.09}, "fit": "2 cells of Nb₅Si₃(100) on 4 of Y₂Si₂O₇(110), with [001] along [1-14], in 105.8 Å² and 272 atoms; the film is strained by +3.8% and +0.5% in the plane and −1.0% along its normal", "values": {"electron_barrier_eV": 2.11, "hole_barrier_eV": 4.51, "work_of_separation_J_per_m2": 1.54, "shortest_distance_across_A": 2.08, "interface_dipole_eV": 0.75}, "standard_errors": {}, "definitions": {"electron_barrier_eV": "The substrate's conduction edge less the Fermi level.", "hole_barrier_eV": "The Fermi level less the substrate's valence edge.", "work_of_separation_J_per_m2": "The energy to part the interface into two relaxed slabs, with the film still strained.", "shortest_distance_across_A": "The shortest distance between an atom of the substrate and one of the film.", "interface_dipole_eV": "How far joining raises the film's levels against the substrate's, from where a common vacuum level puts them."}, "search": ["the learned potential PET-MAD, with D3's dispersion, relaxed 30 placings of 3 pairs of endings, and has a work of separation of 1.80 J/m² for this one", "Y₂Si₂O₇ ends, before relaxing and in one cell of its face, in O₂, Y at 0.4 Å, Si at 0.9 Å, O at 1.6 Å", "Nb₅Si₃ ends, before relaxing and in one cell of its face, in Nb₂, Nb₂Si₂ at 0.8 Å, Nb₂ at 1.5 Å, Si₂ at 2.4 Å"], "other_endings": ["in the same DFT with Nb₅Si₃ ending in Nb₂, Si₂ at 0.5 Å, Nb₂ at 1.4 Å, Nb₂Si₂ at 2.2 Å, which ranks 0.11 J/m² behind: electron barrier 2.44 eV, hole barrier 4.18 eV, dipole +0.74 eV and work of separation 1.28 J/m², with a bare work function of 4.40 eV for Nb₅Si₃ and Nb–O nearest across (its joined cell's furthest atom, of O, moved 1.30 Å; less sure, for a rearranged joined cell)", "in the same DFT with Nb₅Si₃ ending in Si₂, Nb₂ at 0.5 Å, Nb₂ at 1.2 Å, Si₂ at 1.7 Å, which ranks 0.47 J/m² behind: electron barrier 1.98 eV, hole barrier 4.64 eV, dipole +1.36 eV and work of separation 1.07 J/m², with a bare work function of 4.57 eV for Nb₅Si₃ and Si–O nearest across (its joined cell's furthest atom, of O, moved 0.89 Å)"], "bonding": "shortest distance across 2.08 Å (Nb–O, the film's atom first); contacts within 1.17 times their covalent radii and 0.7 Å of both atoms' shortest: Nb–O 6.6 per nm² at 2.08–2.35 Å, Nb–Si 0.9 per nm² at 2.93 Å, Si–Y 1.9 per nm² at 2.97–3.47 Å, Nb–Y 3.8 per nm² at 3.15–3.77 Å", "structure": {"cell_A": [[8.736, 5.606, 0.0], [-1.398, 11.211, 0.0], [0.0, 0.0, 50.4]], "symbols": "O O Y Si O O O Si Y O O O O Y Si O O O Si Y O O O O Y Si O O O Si Y O O O O Y Si O O O Si Y O O O O Y Si O O O Si Y O O O O Y Si O O O Si Y O O O O Y Si O O O Si Y O O O O Y Si O O O Si Y O O O O Y Si O O O Si Y O O O O Y Si O O O Si Y O O O O Y Si O O O Si Y O O O O Y Si O O O Si Y O O O O Y Si O O O Si Y O O O O Y Si O O O Si Y O O O O Y Si O O O Si Y O O O O Y Si O O O Si Y O O Si Si Nb Nb Nb Nb Si Si Nb Nb Nb Nb Si Si Nb Nb Si Si Nb Nb Nb Nb Si Si Nb Nb Nb Nb Si Si Nb Nb Si Si Nb Nb Nb Nb Si Si Nb Nb Nb Nb Si Si Nb Nb Si Si Nb Nb Nb Nb Si Si Nb Nb Nb Nb Si Si Nb Nb Si Si Nb Nb Nb Nb Si Si Nb Nb Nb Nb Si Si Nb Nb Si Si Nb Nb Nb Nb Si Si Nb Nb Nb Nb Si Si Nb Nb", "substrate_atoms": 176, "positions_from_the_learned_potential_A": [[1.44, 11.61, 7.49], [8.34, 8.33, 7.23], [1.14, 4.12, 7.84], [2.1, 12.91, 8.18], [2.37, 2.68, 8.9], [3.05, 12.39, 9.43], [0.44, 4.53, 9.85], [-1.14, 11.32, 10.55], [1.89, 3.09, 11.05], [3.04, 5.03, 11.34], [1.18, 1.02, 11.55], [3.34, 2.36, 12.7], [0.75, 4.02, 12.73], [1.22, 11.5, 13.12], [4.26, 3.36, 13.6], [3.34, 4.51, 14.31], [0.26, 2.48, 14.77], [0.5, 11.67, 15.24], [0.98, 1.6, 15.95], [2.62, 4.67, 16.42], [3.1, 12.15, 16.82], [1.9, 2.6, 16.85], [4.04, 3.93, 18.08], [1.45, 5.58, 18.11], [1.92, 13.06, 18.51], [0.25, 4.93, 18.98], [0.02, 0.46, 19.69], [0.96, 4.04, 20.16], [2.6, 2.02, 20.62], [1.68, 3.16, 21.33], [2.62, 11.84, 21.8], [0.48, 2.51, 22.2], [2.6, 4.16, 22.23], [0.01, 5.52, 23.38], [1.47, 12.81, 23.54], [4.1, 3.42, 23.9], [0.31, 11.98, 24.29], [0.84, 1.77, 25.24], [1.48, 5.2, 25.37], [3.62, 3.92, 26.12], [2.36, 4.8, 26.67], [0.04, 2.27, 27.25], [1.59, 3.89, 27.79], [2.24, 11.81, 27.25], [2.14, 6.01, 7.49], [7.65, 13.94, 7.23], [0.44, 9.73, 7.84], [2.8, 7.31, 8.18], [1.67, 8.29, 8.9], [3.75, 6.79, 9.43], [-0.26, 10.13, 9.85], [-0.44, 5.72, 10.55], [1.19, 8.7, 11.05], [2.34, 10.64, 11.34], [0.48, 6.63, 11.55], [2.64, 7.97, 12.7], [0.05, 9.62, 12.73], [1.92, 5.89, 13.12], [3.57, 8.97, 13.6], [2.64, 10.11, 14.31], [-0.44, 8.09, 14.77], [1.2, 6.06, 15.24], [0.28, 7.2, 15.95], [1.92, 10.28, 16.42], [3.79, 6.55, 16.82], [1.2, 8.2, 16.85], [3.34, 9.53, 18.08], [0.75, 11.19, 18.11], [2.62, 7.45, 18.51], [-0.45, 10.53, 18.98], [-0.68, 6.07, 19.69], [0.26, 9.65, 20.16], [1.9, 7.62, 20.62], [0.98, 8.77, 21.33], [3.32, 6.24, 21.8], [-0.22, 8.11, 22.2], [1.9, 9.77, 22.23], [-0.63, 11.12, 23.28], [2.21, 7.09, 23.61], [3.36, 9.03, 23.93], [0.95, 6.42, 24.37], [0.14, 7.62, 25.12], [1.11, 10.76, 25.06], [2.88, 9.35, 26.19], [1.74, 10.45, 26.52], [-0.65, 8.13, 27.11], [0.64, 9.95, 27.59], [2.67, 6.23, 27.41], [6.86, 6.01, 7.49], [3.63, 8.33, 7.23], [5.16, 9.73, 7.84], [7.52, 7.31, 8.18], [6.39, 8.29, 8.9], [8.47, 6.79, 9.43], [4.46, 10.13, 9.85], [4.28, 5.72, 10.55], [5.91, 8.7, 11.05], [7.06, 10.64, 11.34], [5.2, 6.63, 11.55], [7.36, 7.97, 12.7], [4.76, 9.62, 12.73], [6.64, 5.89, 13.12], [8.28, 8.97, 13.6], [7.36, 10.11, 14.31], [4.28, 8.09, 14.77], [5.92, 6.06, 15.24], [4.99, 7.2, 15.95], [6.64, 10.28, 16.42], [8.51, 6.55, 16.82], [5.92, 8.2, 16.85], [8.06, 9.53, 18.08], [5.46, 11.19, 18.11], [7.34, 7.45, 18.51], [4.26, 10.53, 18.98], [4.04, 6.07, 19.69], [4.98, 9.65, 20.16], [6.62, 7.62, 20.62], [5.69, 8.77, 21.33], [8.04, 6.24, 21.8], [4.49, 8.11, 22.2], [6.62, 9.77, 22.23], [4.01, 11.12, 23.36], [6.92, 7.07, 23.68], [8.1, 9.01, 23.86], [5.65, 6.38, 24.42], [4.77, 7.48, 25.23], [5.52, 10.72, 25.27], [7.74, 9.4, 25.99], [6.57, 10.44, 26.5], [4.1, 7.92, 27.32], [5.78, 9.42, 27.52], [7.37, 6.06, 27.6], [6.16, 11.61, 7.49], [2.93, 13.94, 7.23], [5.85, 4.12, 7.84], [6.82, 12.91, 8.18], [5.69, 13.89, 8.9], [7.77, 12.39, 9.43], [5.16, 4.53, 9.85], [3.58, 11.32, 10.55], [5.21, 14.3, 11.05], [7.76, 5.03, 11.34], [4.5, 12.23, 11.55], [6.66, 13.57, 12.7], [5.46, 4.02, 12.73], [5.94, 11.5, 13.12], [7.58, 14.57, 13.6], [6.66, 15.72, 14.31], [3.58, 13.69, 14.77], [5.22, 11.67, 15.24], [4.3, 12.81, 15.95], [5.94, 15.89, 16.42], [7.81, 12.15, 16.82], [5.22, 13.81, 16.85], [7.36, 15.14, 18.08], [6.16, 5.58, 18.11], [6.64, 13.06, 18.51], [4.96, 4.93, 18.98], [3.34, 11.67, 19.69], [5.68, 4.04, 20.16], [5.92, 13.23, 20.62], [4.99, 14.37, 21.33], [7.34, 11.84, 21.8], [3.79, 13.72, 22.2], [5.92, 15.37, 22.23], [4.75, 5.5, 23.38], [6.2, 12.72, 23.62], [7.41, 14.65, 23.82], [4.96, 11.99, 24.36], [4.08, 13.11, 25.18], [6.15, 5.17, 25.45], [7.14, 15.4, 25.89], [7.22, 4.78, 26.62], [3.37, 13.62, 27.28], [5.4, 14.63, 27.47], [7.11, 11.83, 27.02], [7.93, 11.06, 43.17], [-0.34, 9.46, 43.17], [0.71, 3.35, 42.54], [8.27, 5.96, 42.54], [5.34, 10.26, 42.13], [6.61, 13.06, 42.13], [6.88, 8.1, 41.63], [5.08, 15.22, 41.62], [-0.74, 10.04, 40.65], [-0.41, 4.87, 40.65], [0.12, 1.85, 39.96], [6.67, 6.06, 39.93], [5.98, 11.66, 39.98], [3.79, 10.26, 39.97], [6.13, 9.09, 39.2], [5.82, 14.23, 39.2], [7.29, 16.59, 38.31], [0.29, 3.92, 38.31], [0.09, 8.82, 37.79], [7.5, 11.7, 37.79], [6.02, 4.69, 37.17], [7.34, 7.41, 37.17], [6.14, 13.74, 36.63], [5.82, 9.58, 36.63], [-0.01, 4.4, 35.75], [-1.14, 10.51, 35.75], [3.79, 10.26, 35.01], [5.98, 11.66, 34.98], [6.68, 6.06, 35.0], [0.12, 1.85, 34.99], [5.42, 14.72, 34.27], [6.54, 8.62, 34.29], [7.98, 10.97, 33.38], [-0.4, 9.53, 33.38], [0.81, 3.2, 32.83], [8.21, 6.1, 32.83], [5.29, 10.32, 32.22], [6.65, 13.03, 32.23], [6.73, 8.08, 31.75], [5.2, 15.27, 31.71], [-0.71, 9.99, 30.83], [-0.48, 4.89, 30.84], [0.12, 1.86, 30.35], [6.77, 6.14, 29.79], [5.97, 11.7, 30.04], [3.75, 10.28, 29.98], [6.16, 9.14, 29.51], [5.78, 14.26, 29.5], [3.56, 8.26, 43.17], [4.02, 12.26, 43.17], [5.08, 6.15, 42.54], [3.91, 3.16, 42.54], [0.98, 7.46, 42.13], [2.24, 10.25, 42.13], [2.51, 5.3, 41.63], [0.71, 12.41, 41.62], [3.62, 12.84, 40.65], [3.96, 7.67, 40.65], [4.49, 4.65, 39.96], [2.31, 3.25, 39.93], [1.61, 8.86, 39.98], [-0.58, 7.46, 39.97], [1.76, 6.29, 39.2], [1.45, 11.42, 39.2], [2.92, 13.78, 38.31], [4.66, 6.73, 38.31], [4.45, 11.62, 37.79], [3.13, 8.9, 37.79], [1.65, 1.89, 37.17], [2.97, 4.61, 37.17], [1.77, 10.93, 36.63], [1.45, 6.78, 36.63], [4.35, 7.21, 35.75], [3.23, 13.31, 35.75], [-0.57, 7.45, 35.01], [1.61, 8.86, 34.98], [2.31, 3.25, 35.0], [4.49, 4.66, 34.99], [1.05, 11.91, 34.25], [2.17, 5.8, 34.25], [3.61, 8.17, 33.37], [3.96, 12.36, 33.35], [5.13, 6.0, 32.8], [3.84, 3.31, 32.8], [0.94, 7.49, 32.22], [2.28, 10.19, 32.21], [2.37, 5.27, 31.66], [0.91, 12.41, 31.65], [3.65, 12.86, 30.76], [3.95, 7.7, 30.78], [4.53, 4.69, 30.22], [2.25, 3.26, 29.85], [1.62, 8.82, 30.03], [-0.57, 7.43, 29.99], [1.82, 6.29, 29.39], [1.41, 11.37, 29.28]], "relaxed_positions_A": [[1.44, 11.61, 7.49], [8.34, 8.33, 7.23], [1.14, 4.12, 7.84], [2.1, 12.91, 8.18], [2.37, 2.68, 8.9], [3.05, 12.39, 9.43], [0.44, 4.53, 9.85], [-1.14, 11.32, 10.55], [1.89, 3.09, 11.05], [3.04, 5.03, 11.34], [1.18, 1.02, 11.55], [3.34, 2.36, 12.7], [0.75, 4.02, 12.73], [1.22, 11.5, 13.12], [4.26, 3.36, 13.6], [3.34, 4.51, 14.31], [0.26, 2.48, 14.77], [0.5, 11.67, 15.24], [0.98, 1.6, 15.95], [2.62, 4.67, 16.42], [3.1, 12.15, 16.82], [1.9, 2.6, 16.85], [4.04, 3.93, 18.08], [1.45, 5.58, 18.11], [1.92, 13.06, 18.51], [0.25, 4.93, 18.98], [0.02, 0.46, 19.69], [0.96, 4.04, 20.16], [2.6, 2.02, 20.62], [1.68, 3.16, 21.33], [2.62, 11.84, 21.8], [0.48, 2.51, 22.2], [2.6, 4.16, 22.23], [0.01, 5.53, 23.37], [1.47, 12.83, 23.51], [4.1, 3.42, 23.93], [0.29, 12.01, 24.26], [0.82, 1.81, 25.2], [1.53, 5.19, 25.33], [3.62, 3.86, 26.16], [2.39, 4.8, 26.66], [0.06, 2.31, 27.24], [1.57, 3.98, 27.82], [2.2, 11.83, 27.25], [2.14, 6.01, 7.49], [7.65, 13.94, 7.23], [0.44, 9.73, 7.84], [2.8, 7.31, 8.18], [1.67, 8.29, 8.9], [3.75, 6.79, 9.43], [-0.26, 10.13, 9.85], [-0.44, 5.72, 10.55], [1.19, 8.7, 11.05], [2.34, 10.64, 11.34], [0.48, 6.63, 11.55], [2.64, 7.97, 12.7], [0.05, 9.62, 12.73], [1.92, 5.89, 13.12], [3.57, 8.97, 13.6], [2.64, 10.11, 14.31], [-0.44, 8.09, 14.77], [1.2, 6.06, 15.24], [0.28, 7.2, 15.95], [1.92, 10.28, 16.42], [3.79, 6.55, 16.82], [1.2, 8.2, 16.85], [3.34, 9.53, 18.08], [0.75, 11.19, 18.11], [2.62, 7.45, 18.51], [-0.45, 10.53, 18.98], [-0.68, 6.07, 19.69], [0.26, 9.65, 20.16], [1.9, 7.62, 20.62], [0.98, 8.77, 21.33], [3.32, 6.24, 21.8], [-0.22, 8.11, 22.2], [1.9, 9.77, 22.23], [-0.63, 11.13, 23.25], [2.21, 7.11, 23.59], [3.38, 9.03, 23.94], [0.96, 6.42, 24.36], [0.15, 7.61, 25.13], [1.07, 10.79, 25.05], [2.88, 9.4, 26.15], [1.71, 10.47, 26.5], [-0.73, 8.16, 27.12], [0.64, 9.93, 27.57], [2.73, 6.23, 27.37], [6.86, 6.01, 7.49], [3.63, 8.33, 7.23], [5.16, 9.73, 7.84], [7.52, 7.31, 8.18], [6.39, 8.29, 8.9], [8.47, 6.79, 9.43], [4.46, 10.13, 9.85], [4.28, 5.72, 10.55], [5.91, 8.7, 11.05], [7.06, 10.64, 11.34], [5.2, 6.63, 11.55], [7.36, 7.97, 12.7], [4.76, 9.62, 12.73], [6.64, 5.89, 13.12], [8.28, 8.97, 13.6], [7.36, 10.11, 14.31], [4.28, 8.09, 14.77], [5.92, 6.06, 15.24], [4.99, 7.2, 15.95], [6.64, 10.28, 16.42], [8.51, 6.55, 16.82], [5.92, 8.2, 16.85], [8.06, 9.53, 18.08], [5.46, 11.19, 18.11], [7.34, 7.45, 18.51], [4.26, 10.53, 18.98], [4.04, 6.07, 19.69], [4.98, 9.65, 20.16], [6.62, 7.62, 20.62], [5.69, 8.77, 21.33], [8.04, 6.24, 21.8], [4.49, 8.11, 22.2], [6.62, 9.77, 22.23], [4.02, 11.12, 23.33], [6.91, 7.07, 23.67], [8.1, 9.02, 23.87], [5.63, 6.39, 24.43], [4.76, 7.51, 25.23], [5.52, 10.67, 25.22], [7.77, 9.45, 25.98], [6.56, 10.43, 26.48], [4.05, 8.0, 27.36], [5.8, 9.41, 27.51], [7.39, 6.08, 27.59], [6.16, 11.61, 7.49], [2.93, 13.94, 7.23], [5.85, 4.12, 7.84], [6.82, 12.91, 8.18], [5.69, 13.89, 8.9], [7.77, 12.39, 9.43], [5.16, 4.53, 9.85], [3.58, 11.32, 10.55], [5.21, 14.3, 11.05], [7.76, 5.03, 11.34], [4.5, 12.23, 11.55], [6.66, 13.57, 12.7], [5.46, 4.02, 12.73], [5.94, 11.5, 13.12], [7.58, 14.57, 13.6], [6.66, 15.72, 14.31], [3.58, 13.69, 14.77], [5.22, 11.67, 15.24], [4.3, 12.81, 15.95], [5.94, 15.89, 16.42], [7.81, 12.15, 16.82], [5.22, 13.81, 16.85], [7.36, 15.14, 18.08], [6.16, 5.58, 18.11], [6.64, 13.06, 18.51], [4.96, 4.93, 18.98], [3.34, 11.67, 19.69], [5.68, 4.04, 20.16], [5.92, 13.23, 20.62], [4.99, 14.37, 21.33], [7.34, 11.84, 21.8], [3.79, 13.72, 22.2], [5.92, 15.37, 22.23], [4.73, 5.51, 23.39], [6.21, 12.72, 23.6], [7.42, 14.65, 23.83], [4.97, 11.98, 24.34], [4.1, 13.09, 25.17], [6.13, 5.18, 25.46], [7.16, 15.47, 25.85], [7.24, 4.8, 26.61], [3.44, 13.58, 27.31], [5.49, 14.63, 27.46], [7.02, 11.86, 26.96], [7.94, 11.03, 43.19], [-0.33, 9.43, 43.19], [0.73, 3.33, 42.57], [8.29, 5.94, 42.57], [5.36, 10.23, 42.16], [6.62, 13.03, 42.16], [6.9, 8.08, 41.66], [5.09, 15.19, 41.65], [-0.73, 10.02, 40.68], [-0.39, 4.85, 40.68], [0.14, 1.83, 39.98], [6.69, 6.03, 39.96], [5.99, 11.64, 40.01], [3.81, 10.23, 40.0], [6.15, 9.07, 39.23], [5.84, 14.2, 39.23], [7.3, 16.56, 38.34], [0.31, 3.9, 38.34], [0.1, 8.8, 37.81], [7.52, 11.68, 37.81], [6.03, 4.67, 37.2], [7.35, 7.39, 37.2], [6.16, 13.71, 36.65], [5.83, 9.56, 36.65], [0.0, 4.38, 35.78], [-1.12, 10.49, 35.77], [3.81, 10.23, 35.04], [5.99, 11.64, 35.01], [6.69, 6.03, 35.03], [0.14, 1.83, 35.02], [5.44, 14.69, 34.3], [6.55, 8.59, 34.31], [8.02, 10.95, 33.38], [-0.39, 9.51, 33.38], [0.82, 3.16, 32.85], [8.25, 6.07, 32.89], [5.31, 10.3, 32.22], [6.67, 13.0, 32.24], [6.77, 8.06, 31.8], [5.19, 15.24, 31.77], [-0.65, 9.96, 30.82], [-0.46, 4.86, 30.84], [0.14, 1.81, 30.35], [6.79, 6.12, 29.77], [5.99, 11.69, 30.02], [3.76, 10.25, 29.99], [6.18, 9.1, 29.54], [5.8, 14.27, 29.55], [3.57, 8.23, 43.19], [4.04, 12.24, 43.19], [5.1, 6.13, 42.57], [3.92, 3.13, 42.57], [0.99, 7.43, 42.16], [2.25, 10.23, 42.16], [2.53, 5.27, 41.66], [0.72, 12.39, 41.65], [3.64, 12.82, 40.68], [3.98, 7.65, 40.68], [4.51, 4.63, 39.98], [2.32, 3.23, 39.96], [1.62, 8.83, 40.01], [-0.56, 7.43, 40.0], [1.78, 6.26, 39.23], [1.47, 11.4, 39.23], [2.94, 13.76, 38.34], [4.68, 6.7, 38.34], [4.47, 11.6, 37.81], [3.15, 8.87, 37.81], [1.66, 1.87, 37.2], [2.99, 4.59, 37.2], [1.79, 10.91, 36.65], [1.46, 6.76, 36.65], [4.37, 7.18, 35.78], [3.25, 13.29, 35.77], [-0.56, 7.43, 35.04], [1.62, 8.83, 35.01], [2.33, 3.23, 35.03], [4.51, 4.63, 35.02], [1.07, 11.89, 34.27], [2.18, 5.77, 34.27], [3.63, 8.14, 33.38], [3.99, 12.35, 33.36], [5.15, 5.98, 32.84], [3.84, 3.29, 32.83], [0.97, 7.49, 32.22], [2.3, 10.16, 32.22], [2.38, 5.26, 31.68], [0.93, 12.39, 31.68], [3.65, 12.84, 30.76], [4.0, 7.67, 30.81], [4.54, 4.69, 30.27], [2.24, 3.26, 29.9], [1.67, 8.77, 30.02], [-0.53, 7.4, 29.99], [1.85, 6.22, 29.33], [1.39, 11.35, 29.29]], "largest_force_eV_per_A": 0.053}, "run_times": ["structure search with the learned potential PET-MAD and D3 (272 atoms): 577 s on 16 vCPUs (Intel Xeon).", "r²SCAN+rVV10 potentials and edges of a bulk crystal in our DFT code (11 atoms): 6 s on 16 vCPUs (AMD EPYC).", "HSE06 band edges of a bulk crystal in our DFT code (11 atoms): 8 s on 16 vCPUs (AMD EPYC).", "r²SCAN+rVV10 relaxation of a slab in our DFT code, 8 runs (96 to 272 atoms): 87 to 3,604 s each on 16 vCPUs (AMD EPYC, Intel Xeon).", "r²SCAN+rVV10 single point of a slab in our DFT code, 3 runs (272 atoms): 362 to 404 s each on 60 vCPUs (Intel Xeon).", "r²SCAN+rVV10 single point of a slab in our DFT code, 4 runs (96 to 176 atoms): 120 to 343 s each on 16 vCPUs (Intel Xeon)."]}